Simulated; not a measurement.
{"material": "I-4 Ni₃P(110) on R-3m Bi₂Te₂Se(0001)", "family": "metals on semiconductors and insulators", "design": {"substrate": "Bi2Te2Se", "film": "Ni3P", "fit": 1}, "method": "One abrupt interface between two stoichiometric slabs in vacuum, at 0 K, with the film strained to the substrate. Indices are on the axes of each space group's standard setting. Each crystal was relaxed beforehand in r²SCAN+rVV10 in VASP. The learned potential PET-MAD ranked its faces and endings, and with D3 chose the arrangement, and but for magnetic metals and some other magnets set the film's thinning and inner displacements and each slab's far face, which DFT holds as they are. r²SCAN+rVV10 in our DFT code (PAW, 480 eV, dipole correction) relaxed up to 6 Å on each side of the interface, and the same atoms of each slab alone, for up to three pairs of endings. The values are those of the pair with the highest work of separation less the cost of its two cuts, which is the potential's less what the bare slabs gain in DFT. Band edges are those of the unstrained bulk crystals in HSE06, plus any spin–orbit shift, lined up by the atoms' potentials in each slab's middle, and followed to the interface along any field there. The spin–orbit shifts of Bi₂Te₂Se are HSE06's own, on that build. They're how far the whole zone's edges move, against the mean potential, when the coupling is turned on.", "check_against_measurements": {"summary": "The barriers were compared with published measurements on 249 pairs, whatever face was measured and with a pair's two barriers related by its measured gap, and were 0.45 eV off for electrons and 0.53 for holes (root mean square), with the largest misses on wide gaps. Their differences between two substrates under one metal beat predicting none, though for electrons only narrowly without the gaps of over 5 eV, but those between two metals on one substrate didn't: they were 0.44 eV off against 0.38, though 70% of those measured at 0.2 eV or more had the right sign. The works were compared with those of 62 pairs, mostly from liquid drops on ceramics or glass and then raised by 28% (the median by which the solid metals' calculated surface energies exceed their liquids' measured surface tensions), and were 0.76 J/m² too high on average, most of all on nitrides, SiC and diamond, and their differences were worse than predicting none (1.04 against 0.54 J/m²). The dipole is unchecked. Where two metals' barriers were calculated to differ by 0.65 eV or more, the measured difference was typically a third of that, so a ranking of metals is the calculation's, and may not hold in real contacts. The 25 electron barriers that were calculated at 0.6 eV or less, with 1.5 eV or more for holes, were 0.5 eV too low on average. About a fifth of the library was added after this comparison: most of its magnets, ordered alloys and semimetals, every crystal of over 24 atoms, and those with Pr, Nd or a noble gas. Eleven electron barriers with those metals, seven of them Cr's, were then 0.77 eV off, or 0.43 without Cr on BN, which was 2.2 eV too low. Three more were stopped unfinished.", "properties": {"electron barrier": {"bar": "missed, with an error in a change of substrate of 0.63 eV, against a bar of 0.40 and 1.31 for predicting no change", "least_change_taken_as_resolved": "0.65 eV"}, "hole barrier": {"bar": "missed, with an error in a change of substrate of 0.80 eV, against a bar of 0.40 and 1.71 for predicting no change", "least_change_taken_as_resolved": "0.8 eV"}}, "failed": {"a barrier's change between two metals on one substrate": "an error of 0.44 eV, against a bar of 0.40 and 0.38 for predicting no change", "work of separation": "an error in a change of 1.04 J/m², against a bar of 0.45 and 0.54 for predicting no change"}}, "known_limit": "Against measurements of liquid metals on crystals with a gap, this method's works of separation did worse than predicting no change. They are those of ideal, clean faces, and can be many times the measured ones, above all on diamond, SiC and nitrides. Our DFT code often warns that a k-mesh, which is shifted off Γ, lacks the crystal's symmetry. For 107 bulk crystals with that warning, the HSE06 gaps were within 0.1 eV of VASP's. Its effect on the slabs is untested.", "warnings": ["Nothing tests how far the two crystals would react in time, or whether this interface could be grown. Other faces, endings or oxygen contents can give very different values."], "caution": "Some of these results are doubtful; see the notes after them.", "substrate": {"formula": "Bi2Te2Se", "space_group": "R-3m", "lattice_lengths_A": [4.306, 4.306, 30.945], "face": "(0001)", "cells_in_the_ending": 1, "outer_planes_before_relaxing": "Te, Bi at 1.8 Å", "on_the_relaxed_bare_face": "each element's outermost atom lies at a depth of 0.0 Å for Te, 1.8 Å for Bi and 3.6 Å for Se", "hse06_gap_eV": 0.24, "r2scan_rvv10_gap_without_spin_orbit_coupling_eV": 0.54, "spin_orbit_coupling_included": true, "bare_ionisation_energy_eV": 5.41, "bare_electron_affinity_eV": 5.17}, "film": {"formula": "Ni3P", "space_group": "I-4", "lattice_lengths_A": [8.844, 8.844, 4.317], "face": "(110)", "cells_in_the_ending": 1, "outer_planes_before_relaxing": "Ni₂, NiP at 0.4 Å, P at 1.0 Å, Ni at 1.3 Å", "on_the_relaxed_bare_face": "each element's outermost atom lies at a depth of 0.0 Å for Ni and 0.2 Å for P", "note": "The lattice lengths are the unstrained crystal's, and the bare levels the strained film's.", "bare_work_function_eV": 4.89}, "fit": "3 cells of Ni₃P(110) on 5 of Bi₂Te₂Se(0001), with [001] along [1-210], in 80.3 Å² and 171 atoms; the film is strained by −0.2% and −0.6% in the plane and +0.6% along its normal", "values": {"electron_barrier_eV": null, "hole_barrier_eV": null, "work_of_separation_J_per_m2": 0.83, "shortest_distance_across_A": 2.53, "interface_dipole_eV": null}, "standard_errors": {"electron_barrier_eV": null, "hole_barrier_eV": null, "interface_dipole_eV": null}, "definitions": {"electron_barrier_eV": "The substrate's conduction edge less the Fermi level.", "hole_barrier_eV": "The Fermi level less the substrate's valence edge.", "work_of_separation_J_per_m2": "The energy to part the interface into two relaxed slabs, with the film still strained.", "shortest_distance_across_A": "The shortest distance between an atom of the substrate and one of the film.", "interface_dipole_eV": "How far joining raises the film's levels against the substrate's, from where a common vacuum level puts them.", "standard_errors": "Rough allowances for tied endings, a field in a slab, charge in r²SCAN's bands or a semimetal's gap on the k-mesh. They aren't statistical, and leave out the method's own error."}, "search": ["the learned potential PET-MAD, with D3's dispersion, relaxed 32 placings, and has a work of separation of 0.96 J/m² for this one", "Bi₂Te₂Se ends, before relaxing and in one cell of its face, in Te, Bi at 1.8 Å", "Ni₃P ends, before relaxing and in one cell of its face, in Ni₂, NiP at 0.4 Å, P at 1.0 Å, Ni at 1.3 Å"], "other_endings": [], "bonding": "shortest distance across 2.53 Å (Ni–Te, the film's atom first); contacts within 1.17 times their covalent radii and 0.7 Å of both atoms' shortest: Ni–Te 11.2 per nm² at 2.53–2.87 Å", "structure": {"cell_A": [[4.306, 0.0, 0.0], [-2.153, 18.647, 0.0], [0.0, 0.0, 56.0]], "symbols": "Te Bi Se Bi Te Te Bi Se Bi Te Te Bi Se Bi Te Te Bi Se Bi Te Te Bi Se Bi Te Te Bi Se Bi Te Te Bi Se Bi Te Te Bi Se Bi Te Te Bi Se Bi Te Te Bi Se Bi Te Te Bi Se Bi Te Te Bi Se Bi Te Te Bi Se Bi Te Te Bi Se Bi Te Te Bi Se Bi Te Ni Ni P Ni P Ni Ni Ni Ni Ni Ni P Ni P Ni Ni Ni Ni P Ni P Ni Ni Ni Ni Ni Ni P Ni P Ni Ni Ni Ni P Ni P Ni Ni Ni Ni Ni Ni P Ni P Ni Ni Ni Ni P Ni P Ni Ni Ni Ni Ni Ni P Ni P Ni Ni Ni Ni P Ni P Ni Ni Ni Ni Ni Ni P Ni P Ni Ni Ni Ni P Ni P Ni Ni Ni Ni Ni Ni P Ni P Ni Ni", "substrate_atoms": 75, "positions_from_the_learned_potential_A": [[0.01, 0.0, 7.47], [2.16, 1.25, 9.22], [0.0, 2.49, 11.07], [4.31, 0.0, 12.91], [2.15, 1.24, 14.67], [0.0, 2.49, 17.77], [4.31, 0.0, 19.53], [2.15, 1.24, 21.38], [-0.0, 2.49, 23.23], [2.15, 3.73, 24.98], [2.15, 1.24, 28.09], [-0.0, 2.49, 29.85], [1.95, 18.59, 31.78], [1.88, 1.26, 33.5], [3.92, 2.48, 35.33], [2.16, 3.73, 7.47], [0.01, 4.98, 9.22], [2.16, 6.22, 11.07], [2.15, 3.73, 12.91], [-0.0, 4.97, 14.67], [2.15, 6.22, 17.77], [2.15, 3.73, 19.53], [-0.0, 4.97, 21.38], [2.15, 6.22, 23.23], [-0.0, 7.46, 24.98], [0.0, 4.97, 28.09], [2.15, 6.22, 29.85], [1.98, 3.8, 31.81], [-0.22, 5.07, 33.6], [1.86, 6.38, 35.42], [0.01, 7.46, 7.47], [2.16, 8.71, 9.22], [0.0, 9.95, 11.07], [-0.0, 7.46, 12.91], [2.15, 8.7, 14.67], [0.0, 9.94, 17.77], [-0.0, 7.46, 19.53], [2.15, 8.7, 21.38], [-0.0, 9.94, 23.23], [2.15, 11.19, 24.98], [2.15, 8.7, 28.09], [-0.0, 9.94, 29.85], [0.1, 7.41, 31.68], [2.22, 8.7, 33.41], [0.21, 9.99, 35.11], [2.16, 11.19, 7.47], [0.01, 12.44, 9.22], [2.16, 13.68, 11.07], [2.15, 11.19, 12.91], [-0.0, 12.43, 14.67], [2.15, 13.67, 17.77], [2.15, 11.19, 19.53], [-0.0, 12.43, 21.38], [2.15, 13.67, 23.23], [-0.0, 14.92, 24.98], [0.0, 12.43, 28.09], [2.15, 13.67, 29.85], [2.42, 11.27, 31.77], [0.18, 12.53, 33.54], [2.6, 13.56, 35.59], [0.01, 14.92, 7.47], [2.16, 16.17, 9.22], [0.0, 17.41, 11.07], [-0.0, 14.92, 12.91], [2.15, 16.16, 14.67], [0.0, 17.4, 17.77], [-0.0, 14.92, 19.53], [2.15, 16.16, 21.38], [-0.0, 17.4, 23.23], [2.15, 18.65, 24.98], [2.15, 16.16, 28.09], [-0.0, 17.4, 29.85], [-0.02, 15.0, 31.69], [2.12, 16.07, 33.59], [-0.03, 17.45, 35.31], [-1.08, 18.3, 48.53], [2.06, 2.05, 48.48], [3.22, 0.28, 48.36], [0.98, 4.32, 48.24], [3.15, 3.79, 47.91], [-0.02, 1.96, 47.44], [2.06, 18.07, 46.45], [2.03, 0.67, 46.39], [2.03, 3.05, 46.08], [-0.12, 4.27, 45.95], [-0.06, 1.66, 45.05], [0.89, 18.44, 44.72], [-1.26, 18.04, 44.14], [3.2, 3.35, 44.18], [2.03, 1.54, 43.81], [1.07, 3.94, 43.77], [1.06, 18.43, 42.44], [-0.1, 2.16, 42.45], [1.05, 0.36, 42.03], [3.07, 4.32, 42.09], [0.93, 3.92, 41.51], [2.12, 2.05, 41.19], [-0.12, 18.05, 40.26], [4.17, 0.64, 40.16], [-0.1, 3.0, 39.86], [2.12, 4.29, 39.75], [2.13, 1.58, 38.82], [-1.27, 18.44, 38.38], [0.88, 17.93, 37.79], [1.13, 3.33, 38.03], [-0.08, 1.58, 37.67], [3.25, 3.93, 37.58], [1.07, 12.09, 48.53], [2.06, 14.48, 48.48], [-1.08, 12.71, 48.36], [0.98, 16.76, 48.24], [-1.16, 16.22, 47.91], [-0.02, 14.4, 47.44], [-0.09, 11.85, 46.45], [2.03, 13.1, 46.39], [2.03, 15.48, 46.08], [-0.12, 16.7, 45.95], [-0.06, 14.09, 45.05], [-1.26, 12.22, 44.72], [0.89, 11.82, 44.14], [-1.1, 15.78, 44.18], [2.03, 13.98, 43.81], [1.07, 16.38, 43.77], [-1.12, 12.21, 42.44], [-0.13, 14.6, 42.45], [1.02, 12.8, 42.04], [-1.29, 16.75, 42.07], [0.87, 16.35, 41.49], [2.07, 14.49, 41.19], [1.99, 11.84, 40.27], [-0.19, 13.08, 40.18], [-0.19, 15.44, 39.83], [2.02, 16.71, 39.7], [2.0, 14.02, 38.84], [0.79, 12.18, 38.39], [2.92, 11.74, 37.82], [0.98, 15.73, 37.99], [-0.21, 13.98, 37.62], [-1.16, 16.4, 37.53], [3.23, 5.87, 48.53], [-0.1, 8.26, 48.48], [1.07, 6.49, 48.36], [-1.17, 10.54, 48.24], [1.0, 10.01, 47.91], [2.13, 8.18, 47.44], [2.06, 5.64, 46.45], [-0.12, 6.89, 46.39], [-0.12, 9.27, 46.08], [2.03, 10.49, 45.95], [2.09, 7.88, 45.05], [0.89, 6.01, 44.72], [3.04, 5.6, 44.14], [1.05, 9.56, 44.18], [-0.13, 7.76, 43.81], [-1.09, 10.16, 43.77], [1.08, 6.0, 42.45], [2.03, 8.38, 42.45], [3.22, 6.59, 42.04], [0.84, 10.52, 42.08], [3.0, 10.13, 41.49], [-0.08, 8.28, 41.17], [-0.05, 5.64, 40.29], [2.07, 6.86, 40.15], [1.94, 9.23, 39.83], [-0.17, 10.5, 39.7], [-0.04, 7.88, 38.79], [3.19, 5.99, 38.41], [1.0, 5.48, 37.85], [3.05, 9.54, 37.97], [2.06, 7.7, 37.64], [0.89, 10.11, 37.54]], "relaxed_positions_A": [[0.01, 0.0, 7.47], [2.16, 1.25, 9.22], [0.0, 2.49, 11.07], [4.31, 0.0, 12.91], [2.15, 1.24, 14.67], [0.0, 2.49, 17.77], [4.31, 0.0, 19.53], [2.15, 1.24, 21.38], [0.0, 2.49, 23.23], [2.15, 3.73, 24.98], [2.15, 1.24, 28.09], [0.0, 2.49, 29.85], [1.98, 18.62, 31.74], [1.89, 1.26, 33.49], [3.94, 2.48, 35.34], [2.16, 3.73, 7.47], [0.01, 4.98, 9.22], [2.16, 6.22, 11.07], [2.15, 3.73, 12.91], [0.0, 4.97, 14.67], [2.15, 6.22, 17.77], [2.15, 3.73, 19.53], [0.0, 4.97, 21.38], [2.15, 6.22, 23.23], [0.0, 7.46, 24.98], [0.0, 4.97, 28.09], [2.15, 6.22, 29.85], [2.02, 3.78, 31.79], [-0.22, 5.08, 33.63], [1.88, 6.41, 35.44], [0.01, 7.46, 7.47], [2.16, 8.71, 9.22], [0.0, 9.95, 11.07], [0.0, 7.46, 12.91], [2.15, 8.7, 14.67], [0.0, 9.94, 17.77], [0.0, 7.46, 19.53], [2.15, 8.7, 21.38], [0.0, 9.94, 23.23], [2.15, 11.19, 24.98], [2.15, 8.7, 28.09], [0.0, 9.94, 29.85], [0.1, 7.41, 31.67], [2.22, 8.72, 33.4], [0.2, 10.01, 35.1], [2.16, 11.19, 7.47], [0.01, 12.44, 9.22], [2.16, 13.68, 11.07], [2.15, 11.19, 12.91], [0.0, 12.43, 14.67], [2.15, 13.67, 17.77], [2.15, 11.19, 19.53], [0.0, 12.43, 21.38], [2.15, 13.67, 23.23], [0.0, 14.92, 24.98], [0.0, 12.43, 28.09], [2.15, 13.67, 29.85], [2.31, 11.23, 31.68], [0.27, 12.55, 33.58], [2.58, 13.52, 35.63], [0.01, 14.92, 7.47], [2.16, 16.17, 9.22], [0.0, 17.41, 11.07], [0.0, 14.92, 12.91], [2.15, 16.16, 14.67], [0.0, 17.4, 17.77], [0.0, 14.92, 19.53], [2.15, 16.16, 21.38], [0.0, 17.4, 23.23], [2.15, 18.65, 24.98], [2.15, 16.16, 28.09], [0.0, 17.4, 29.85], [-0.04, 15.01, 31.69], [2.16, 16.02, 33.65], [-0.02, 17.45, 35.33], [-1.08, 18.3, 48.57], [2.05, 2.04, 48.52], [3.22, 0.27, 48.4], [0.98, 4.32, 48.28], [3.15, 3.79, 47.95], [-0.02, 1.96, 47.48], [2.06, 18.07, 46.49], [2.03, 0.67, 46.43], [2.03, 3.05, 46.12], [-0.12, 4.27, 45.99], [-0.06, 1.66, 45.09], [0.89, 18.43, 44.76], [-1.26, 18.03, 44.18], [3.2, 3.34, 44.22], [2.03, 1.54, 43.85], [1.07, 3.94, 43.81], [1.06, 18.43, 42.46], [-0.1, 2.16, 42.49], [1.05, 0.36, 42.05], [3.08, 4.32, 42.12], [0.94, 3.91, 41.54], [2.12, 2.04, 41.21], [-0.11, 18.05, 40.27], [4.17, 0.65, 40.19], [-0.11, 3.01, 39.89], [2.12, 4.29, 39.77], [2.13, 1.58, 38.85], [-1.27, 18.44, 38.4], [0.89, 17.92, 37.82], [1.1, 3.32, 38.06], [-0.1, 1.58, 37.69], [3.22, 3.9, 37.63], [1.07, 12.08, 48.57], [2.05, 14.47, 48.52], [-1.08, 12.7, 48.4], [0.98, 16.75, 48.28], [-1.16, 16.22, 47.95], [-0.02, 14.39, 47.48], [-0.09, 11.85, 46.49], [2.03, 13.1, 46.43], [2.03, 15.48, 46.12], [-0.12, 16.7, 45.99], [-0.06, 14.09, 45.09], [-1.26, 12.22, 44.76], [0.89, 11.82, 44.18], [-1.1, 15.77, 44.22], [2.03, 13.97, 43.85], [1.07, 16.37, 43.81], [-1.11, 12.21, 42.47], [-0.13, 14.6, 42.48], [1.03, 12.79, 42.06], [-1.28, 16.75, 42.1], [0.89, 16.34, 41.51], [2.08, 14.48, 41.2], [2.01, 11.83, 40.29], [-0.17, 13.08, 40.2], [-0.18, 15.44, 39.85], [2.03, 16.71, 39.71], [2.03, 14.01, 38.85], [0.82, 12.17, 38.41], [2.95, 11.74, 37.85], [1.0, 15.73, 38.0], [-0.21, 13.97, 37.69], [-1.16, 16.4, 37.56], [3.23, 5.87, 48.57], [-0.1, 8.26, 48.52], [1.07, 6.49, 48.4], [-1.17, 10.54, 48.28], [1.0, 10.0, 47.95], [2.13, 8.18, 47.48], [2.06, 5.63, 46.49], [-0.12, 6.88, 46.43], [-0.12, 9.26, 46.12], [2.03, 10.48, 45.99], [2.09, 7.87, 45.09], [0.89, 6.0, 44.76], [3.04, 5.6, 44.18], [1.05, 9.56, 44.22], [-0.13, 7.76, 43.85], [-1.09, 10.16, 43.81], [1.09, 6.01, 42.48], [2.04, 8.38, 42.48], [3.23, 6.59, 42.07], [0.86, 10.52, 42.1], [3.03, 10.12, 41.51], [-0.06, 8.27, 41.18], [-0.04, 5.65, 40.31], [2.07, 6.86, 40.17], [1.96, 9.22, 39.85], [-0.15, 10.48, 39.7], [-0.04, 7.86, 38.8], [3.18, 5.98, 38.43], [0.99, 5.48, 37.87], [3.06, 9.54, 37.97], [2.05, 7.69, 37.67], [0.89, 10.12, 37.53]], "largest_force_eV_per_A": 0.012}, "notes_on_the_results": {"warnings": ["Spin–orbit coupling may close or invert Bi₂Te₂Se's gap, so its edges may be out by a few tenths of an eV.", "The Fermi level has reached r²SCAN's own conduction band, whose carriers hold it back, so the barriers are less sure. The edges are read just behind the relaxed atoms.", "The comparison with measurements had no search of the whole zone, and took every spin–orbit shift from r²SCAN, so it doesn't test how the edges of Bi₂Te₂Se are found here."], "why_null": "Values of electron_barrier_eV, hole_barrier_eV and interface_dipole_eV that aren't known to be sound are left out."}, "run_times": ["structure search with the learned potential PET-MAD and D3 (171 atoms): 239 s on 16 vCPUs (Intel Xeon).", "r²SCAN+rVV10 potentials and edges of a bulk crystal in our DFT code (5 atoms): 8 s on 16 vCPUs (AMD EPYC).", "HSE06 band edges of a bulk crystal in our DFT code (5 atoms): 10 s on 16 vCPUs (AMD EPYC).", "r²SCAN+rVV10 relaxation of a slab in our DFT code, 3 runs (75 to 171 atoms): 102 to 2,577 s each on 16 vCPUs (Intel Xeon).", "r²SCAN+rVV10 single point of a slab in our DFT code (171 atoms): 471 s on 60 vCPUs (Intel Xeon).", "r²SCAN+rVV10 single point of a slab in our DFT code, 2 runs (75 to 96 atoms): 242 to 273 s each on 16 vCPUs (Intel Xeon).", "HSE06 band edges of Bi₂Te₂Se, at listed points and over the zone, in our DFT code (5 atoms): 17 s on 16 vCPUs (Intel Xeon).", "HSE06 band edges of Bi₂Te₂Se over the zone, without and with spin–orbit coupling, each started from r²SCAN, in our DFT code (5 atoms): 172 s on 16 vCPUs (Intel Xeon)."]}